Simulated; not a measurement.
{"formula": "Y2Ni7Al12", "space_group": "P-6", "property": "Bader charges", "method": {"name": "r²SCAN, with Bader's analysis of the density", "program": "our DFT code", "known_error": "In our tests on over 100 crystals, our DFT code's and VASP's mean charges of an element differed by 0.01 e in the median, and by about 0.3 e at most, in perchlorates, where our DFT code's match a calculation with all the electrons."}, "notes": ["Sites are numbered by element in the order of the structure's list, and are given only where an element's atoms differ by 0.05 e or more.", "A Bader charge is not an oxidation state: in a salt it's usually smaller, and in an alloy it also counts how the atoms share the space.", "Our own script averages the atoms' charges, and gives any maximum of the density on a bond between two like atoms of a non-metal or metalloid to those atoms.", "Electrons between the atoms, as in an electride, count as an atom's unless the density has a maximum there."], "structure": {"cell": {"a": 9.432, "c": 4.015}, "sites": [["Y", "1a", 0, 0, 0], ["Y", "1d", "1/3", "2/3", 0.5], ["Ni", "1e", "2/3", "1/3", 0], ["Ni", "3j", 0.0151, 0.4578, 0], ["Ni", "3k", 0.2496, 0.2427, 0.5], ["Al", "3j", 0.1512, 0.7627, 0], ["Al", "3j", 0.3787, 0.2072, 0], ["Al", "3k", 0.017, 0.2778, 0.5], ["Al", "3k", 0.5474, 0.4161, 0.5]], "relaxed_in": "r²SCAN", "starting_structure": "a guess, made by putting other elements into a known structure and scaling its cell"}, "values": {"mean_charges_e": {"Y": 1.67, "Ni": -2.88, "Al": 1.4}, "charges_of_unlike_sites_e": {"Y1": 1.7, "Y2": 1.64, "Ni1": -2.73, "Ni2": -2.37, "Ni3": -3.45, "Al1": 1.18, "Al2": 1.63, "Al3": 1.37, "Al4": 1.44}, "mean_basin_volumes_Å3": {"Y": 15.6, "Ni": 24.6, "Al": 8.8}}, "ground_state": {"method": "r²SCAN", "program": "our DFT code", "energy_above_hull_meV_per_atom": 45, "magnetic_order": "none"}, "run_times": {"this_property": ["Our DFT code, r²SCAN single point with Bader charges (21 atoms, 324 k-points): 55 s on 16 vCPUs (Intel Xeon)."]}}